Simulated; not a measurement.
{"material": "amorphous Sb₂₄Ge₁₇Si₁₅Se₄₄", "family": "chalcogenide glasses", "design": {"Ge": 17, "As": 0, "Sb": 24, "Si": 15, "Ga": 0, "chalcogens": {"Se": 100}}, "nominal_atomic_percent": {"Sb": 24, "Ge": 17, "Si": 15, "Se": 44.0}, "method": "One small cell of this glass, which a learned potential quenched from the melt. r²SCAN-D3 in the DFT code relaxed the atoms without spin, in a cell whose volume the potential had set, and HSE06 was run on the result. A gap lies between a cell's highest filled and lowest empty levels at Γ. The gap without tail states leaves about four orbitals per hundred atoms out of each band. The formation energy is from the elements' crystals, with no correction. The quench is many orders of magnitude faster than any real melt's, and the glass has no hydrogen or pores, so a deposited film may be denser or lighter. This composition may crystallise or unmix when it is really melted. In tests r²SCAN-D3 lowered the potential's resting cells by 20 to 75 meV/atom, so the potential's structures are approximate.", "check_against_measurements": "None of these values has been checked against measurements.", "atoms_in_the_cell": {"Ge": 14, "Sb": 20, "Se": 36, "Si": 12}, "shows_crystalline_order": false, "formation_energy_ev_per_atom": -0.141, "r2scan_gap_ev": 0.871, "r2scan_gap_without_tail_states_ev": 1.534, "hse06_gap_ev": 1.17, "hse06_gap_without_tail_states_ev": 1.914, "relaxation": {"converged": true, "steps": 21, "energy_change_ev": -2.515, "largest_force_left_ev_per_angstrom": 0.039}, "structure_from_the_learned_potential": {"cubic_cell_side_angstrom": 13.555, "positions_angstrom": {"Ge": [[3.176, 3.78, 8.448], [8.268, 1.246, 10.536], [4.406, 6.589, 13.296], [11.86, 7.266, 1.86], [10.526, 2.287, 10.919], [1.987, 6.69, 0.396], [3.384, 0.698, 4.899], [9.148, 0.651, 0.536], [6.599, 10.035, 0.462], [12.635, 8.825, 0.001], [0.962, 8.256, 6.699], [1.705, 9.516, 8.648], [11.854, 5.747, 12.172], [12.597, 13.039, 12.043]], "Sb": [[5.195, 9.303, 7.412], [9.729, 8.623, 2.742], [3.377, 7.489, 5.911], [4.983, 8.633, 11.724], [1.636, 9.149, 12.916], [2.355, 4.649, 6.028], [12.409, 6.797, 7.497], [0.639, 4.609, 12.886], [3.321, 11.472, 7.833], [3.826, 7.539, 9.297], [12.262, 6.242, 4.627], [3.84, 8.198, 3.145], [9.382, 3.904, 3.242], [11.82, 3.394, 4.748], [6.626, 4.798, 10.666], [7.487, 7.559, 10.835], [6.138, 6.408, 3.478], [8.345, 7.91, 0.134], [2.09, 5.248, 10.459], [9.344, 6.489, 4.633]], "Se": [[7.536, 2.373, 13.504], [9.962, 0.335, 2.781], [11.236, 1.522, 13.133], [4.967, 12.999, 13.272], [13.221, 2.978, 2.617], [11.941, 11.197, 0.411], [5.159, 4.031, 3.31], [3.834, 11.878, 4.714], [10.554, 4.643, 10.492], [3.907, 2.969, 13.316], [1.849, 6.545, 2.747], [0.981, 0.197, 13.404], [6.251, 0.354, 2.694], [2.929, 1.333, 2.658], [5.034, 1.679, 6.284], [11.279, 12.483, 6.581], [3.057, 11.939, 10.458], [10.721, 8.785, 7.355], [11.569, 8.041, 11.565], [5.517, 1.348, 10.302], [6.692, 11.343, 10.145], [8.668, 0.802, 8.201], [6.628, 6.032, 0.909], [1.985, 10.545, 1.521], [7.658, 12.41, 5.492], [6.323, 5.177, 6.684], [1.256, 1.281, 5.8], [10.726, 5.429, 0.726], [12.154, 1.206, 9.441], [8.544, 11.931, 13.388], [0.076, 10.045, 5.425], [10.26, 11.533, 10.134], [8.26, 2.523, 5.19], [13.277, 10.749, 9.22], [13.338, 12.806, 3.348], [6.481, 10.035, 3.007]], "Si": [[5.078, 12.705, 11.019], [5.096, 5.256, 8.617], [5.566, 1.555, 12.639], [0.349, 12.113, 1.25], [0.832, 1.274, 3.53], [8.428, 12.47, 11.158], [12.232, 10.497, 7.186], [6.018, 12.039, 3.97], [8.08, 0.578, 4.034], [4.27, 4.722, 11.855], [4.783, 3.841, 5.534], [10.619, 13.257, 8.621]]}}, "structure_relaxed_by_dft": {"cubic_cell_side_angstrom": 13.555, "positions_angstrom": {"Ge": [[2.916, 3.465, 8.751], [8.5, 1.87, 10.307], [4.443, 6.872, 13.337], [11.9, 6.793, 1.725], [10.904, 2.172, 10.916], [2.062, 6.787, 0.514], [3.355, 0.398, 4.9], [9.169, 0.854, 0.495], [6.512, 10.357, 0.776], [12.509, 8.557, 13.484], [0.823, 8.188, 6.639], [1.952, 9.559, 8.268], [12.068, 5.609, 12.107], [12.171, 12.835, 12.073]], "Sb": [[5.826, 8.907, 7.934], [9.895, 8.377, 2.707], [3.053, 6.908, 6.241], [4.848, 8.989, 11.825], [1.473, 9.115, 12.874], [1.958, 4.265, 6.237], [12.245, 6.994, 7.751], [0.821, 4.625, 13.036], [4.026, 11.261, 7.968], [3.696, 7.67, 9.369], [12.165, 6.17, 4.925], [3.568, 8.015, 3.656], [9.492, 3.903, 3.216], [11.751, 3.324, 4.885], [6.598, 5.189, 10.445], [7.211, 8.15, 10.445], [5.942, 6.297, 3.659], [8.23, 8.185, 0.35], [2.058, 5.344, 10.565], [9.284, 6.398, 4.686]], "Se": [[7.498, 2.545, 0.142], [9.846, 0.395, 2.736], [11.361, 1.606, 13.304], [4.8, 13.252, 13.232], [13.427, 3.03, 2.924], [11.811, 10.836, 0.624], [4.749, 4.029, 3.31], [3.908, 11.62, 4.705], [11.623, 4.328, 10.163], [4.104, 3.351, 13.385], [1.679, 6.516, 2.832], [0.882, 13.24, 13.0], [6.167, 0.157, 2.624], [2.896, 1.08, 2.673], [4.951, 1.541, 6.216], [11.52, 12.591, 6.518], [3.043, 12.061, 10.306], [10.716, 9.037, 7.25], [11.935, 7.821, 11.222], [5.387, 1.65, 10.388], [6.672, 11.801, 10.161], [9.3, 1.336, 8.034], [6.524, 6.249, 0.997], [1.977, 10.395, 1.522], [7.657, 12.566, 5.559], [5.919, 5.006, 6.692], [1.2, 0.772, 5.813], [10.489, 5.33, 0.282], [12.588, 0.787, 9.741], [8.677, 12.301, 13.101], [0.142, 10.009, 5.271], [9.997, 11.596, 9.769], [7.98, 2.685, 4.97], [0.023, 10.753, 9.083], [13.133, 12.738, 3.097], [6.763, 9.941, 3.165]], "Si": [[4.935, 13.019, 10.981], [4.697, 5.115, 8.674], [5.558, 1.768, 12.676], [0.279, 11.855, 1.113], [0.787, 1.064, 3.553], [8.512, 12.979, 10.88], [12.416, 10.562, 7.086], [6.072, 11.922, 4.03], [7.935, 0.663, 3.987], [4.372, 5.057, 11.822], [4.366, 3.68, 5.539], [10.842, 13.339, 8.554]]}}, "run_times": ["a learned potential's quench at 0.5 K/ps in LAMMPS, 4 melts to a run, 4 runs (400 atoms): 5,341 to 5,371 s each on 4 vCPUs (AMD EPYC).", "a learned potential's quench of 6 small cells in LAMMPS (82 atoms): 183 s on 4 vCPUs (Intel Xeon).", "r²SCAN-D3 relaxation, 6 runs (77 to 82 atoms): 78 to 190 s each on 16 vCPUs (AMD EPYC).", "r²SCAN-D3 single point, 6 runs (77 to 82 atoms): 8 to 52 s each on 16 vCPUs (AMD EPYC, Intel Xeon).", "HSE06 single point, 6 runs (77 to 82 atoms): 22 to 113 s each on 16 vCPUs (AMD EPYC, Intel Xeon)."]}